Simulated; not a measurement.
{"formula": "FrEuSb", "space_group": "P4/nmm", "property": "magnetic ground state among collinear orders", "method": {"name": "r²SCAN+rVV10", "program": "dft", "known_error": "On compounds whose moments are Eu's in our tests, it told rightly whether a magnet has a net moment or is an antiferromagnet in 40 of 65, gave a net moment to 25 of the 51 antiferromagnets, and gave moments to all 6 that have no magnetic order."}, "notes": ["The moments are spins alone, and a site's is that within a sphere whose radius is about 0.4 of its atom's shortest bond.", "The values with spin–orbit coupling rest on a further run, with no atom moved and the spins started along c. All the others leave it out.", "Nearly all the compounds of Fr from which the hull is built are copies of like elements' compounds, so a missing competing phase is likelier than usual.", "r²SCAN can make the volume of a compound of divalent Eu 5% too small.", "r²SCAN puts europium's filled 4f states too high, so the real gap may be much wider than r²SCAN's.", "The ground state's two gaps alone don't show whether spin–orbit coupling has inverted the bands.", "With spin–orbit coupling a gap in r²SCAN+rVV10 is usually too narrow, unless the bands are inverted, so it needn't be nearer the real one than the gap without."], "caution": "Some of these results are doubtful; see the notes after them.", "values": {"magnetic_order": "ferromagnetic", "kind_of_order_is_decided_in_this_method": true, "net_moment_μB_per_formula_unit": 7.0, "magnetisation_T": 0.59, "site_moments_μB": {"Eu": 6.92, "Sb": -0.07}, "with_spin_orbit": {"sizes_of_spin_moments_μB": {"Eu": 6.89}, "net_spin_moment_μB_per_formula_unit": 6.98}, "without_it_on_the_same_k_points": {"sizes_of_spin_moments_μB": {"Eu": 6.92}, "net_spin_moment_μB_per_formula_unit": 7.0}, "list_of_orders": [{"order": "parallel spins", "energy_meV_per_magnetic_atom": 0}, {"order": "spins opposed in none of the Eu–Eu pairs at 3.94 Å, none at 5.56 Å and all at 8.91 Å", "energy_meV_per_magnetic_atom": 1.1}, {"order": "spins opposed in half of the Eu–Eu pairs at 3.94 Å, all at 5.56 Å and none at 8.91 Å", "energy_meV_per_magnetic_atom": 2.7}, {"order": "spins opposed in half of the Eu–Eu pairs at 3.94 Å, all at 5.56 Å and half at 8.91 Å", "energy_meV_per_magnetic_atom": 2.9}, {"order": "spins opposed in all of the Eu–Eu pairs at 3.94 Å, none at 5.56 Å and all at 8.91 Å", "energy_meV_per_magnetic_atom": 15.1}]}, "structure": {"origin_choice": 2, "cell": {"a": 5.565, "c": 8.91}, "sites": [["Fr", "2c", 0.25, 0.25, 0.3685], ["Eu", "2a", 0.75, 0.25, 0], ["Sb", "2c", 0.25, 0.25, 0.8089]], "relaxed_in": "r²SCAN+rVV10", "starting_structure": "a guess, made by putting other elements into another crystal's structure, with its cell estimated from like compounds, by learned potentials and a fit to DFT's volumes"}, "ground_state": {"method": "r²SCAN+rVV10", "program": "dft", "energy_above_hull_meV_per_atom": 0}, "notes_on_the_results": {"notes": ["By their coarse meshes of k-points, the list's energies can be several meV off.", "This is the lowest state found from nine collinear starts. The list's distances and energies, per Eu, are from rougher runs with fewer k-points, on the structure relaxed from parallel spins. With the full k-points, and relaxed only where that promised a gain, the best other state lies 1.1 meV per Eu higher. The list leaves out further states, from +2.9 up."]}}